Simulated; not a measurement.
{"material": "P4₂/nmc ZrO₂(101) on I4/mmm Ba₂PbO₄(112)", "family": "junctions of semiconductors and insulators", "design": {"substrate": "Ba2PbO4", "film": "ZrO2 P4_2/nmc", "fit": 1}, "method": "One abrupt interface between two stoichiometric slabs in vacuum, at 0 K, with the film strained to the substrate. Indices are on the axes of each space group's standard setting. Each crystal was relaxed beforehand in r²SCAN+rVV10 in VASP. The learned potential PET-MAD ranked its faces and endings, and with D3 chose the arrangement, and but for magnetic metals and some other magnets set the film's thinning and inner displacements and each slab's far face, which DFT holds as they are. r²SCAN+rVV10 in our DFT code (PAW, 480 eV, dipole correction) relaxed up to 6 Å on each side of the interface, and the same atoms of each slab alone, for up to three pairs of endings. The values are those of the pair with the highest work of separation less the cost of its two cuts, which is the potential's less what the bare slabs gain in DFT. Band edges are those of the unstrained bulk crystals in HSE06, plus any spin–orbit shift from r²SCAN in VASP, lined up by the atoms' potentials in each slab's middle, and followed to the interface along any field there.", "check_against_measurements": {"summary": "The valence offsets were compared with published measurements on 103 pairs, whatever face was measured, and the conduction offsets on 40, many of them derived from measured gaps. They were 0.91 and 0.93 eV off (root mean square). Half of the valence offsets were within 0.38 eV, but 19 missed by over 1 eV, and the worst by 3.9 eV. Sorted afterwards, those with a face that is said to be made neutral by a partly filled plane, or with a warning of a field, did no better than predicting no change, and those with a gap of over 6 eV were about 1.2 eV off. The work and the dipole are unchecked. About a fifth of the library was added after this comparison: most of its magnets, ordered alloys and semimetals, every crystal of over 24 atoms, and those with Pr, Nd or a noble gas.", "properties": {"valence offset": {"bar": "missed, with a mean error in a change of 0.92 eV, against a bar of 0.35 and 1.76 for predicting no change", "least_change_taken_as_resolved": "0.95 eV"}, "conduction offset": {"bar": "missed, with a mean error in a change of 0.70 eV, against a bar of 0.35 and 1.42 for predicting no change", "least_change_taken_as_resolved": "0.95 eV"}}}, "known_limit": "Our DFT code often warns that a k-mesh, which is shifted off Γ, lacks the crystal's symmetry. For 107 bulk crystals with that warning, the HSE06 gaps were within 0.1 eV of VASP's. Its effect on the slabs is untested.", "warnings": ["Nothing tests how far the two crystals would react in time, or whether this interface could be grown. Other faces, endings or oxygen contents can give very different values."], "caution": "Some of these results are doubtful; see the notes after them.", "substrate": {"formula": "Ba2PbO4", "space_group": "I4/mmm", "lattice_lengths_A": [4.31, 4.31, 13.245], "face": "(112)", "cells_in_the_ending": 1, "outer_planes_before_relaxing": "O, BaO at 0.5 Å, Pb at 1.4 Å, BaO at 2.2 Å (the cut goes through a plane of O₂, and leaves it partly filled, with O)", "on_the_relaxed_bare_face": "each element's outermost atom lies at a depth of 0.0 Å for O, 0.3 Å for Ba and 0.9 Å for Pb", "hse06_gap_eV": 2.41, "r2scan_rvv10_gap_without_spin_orbit_coupling_eV": 1.74, "spin_orbit_coupling_included": true, "bare_ionisation_energy_eV": 6.02, "bare_electron_affinity_eV": 3.61}, "film": {"formula": "ZrO2", "space_group": "P4_2/nmc", "lattice_lengths_A": [3.596, 3.596, 5.201], "face": "(101)", "cells_in_the_ending": 1, "outer_planes_before_relaxing": "O₂, Zr₂ at 0.9 Å, O₂ at 1.6 Å, O₂ at 3.1 Å", "on_the_relaxed_bare_face": "each element's outermost atom lies at a depth of 0.0 Å for O and 0.9 Å for Zr", "note": "The lattice lengths are the unstrained crystal's, and the bare levels the strained film's.", "hse06_gap_eV": 5.69, "r2scan_rvv10_gap_without_spin_orbit_coupling_eV": 4.58, "spin_orbit_coupling_included": true, "bare_ionisation_energy_eV": 8.36, "bare_electron_affinity_eV": 2.67}, "fit": "2 cells of ZrO₂(101) on 1 of Ba₂PbO₄(112), with [10-1] along [1-10], in 44.4 Å² and 133 atoms; the film is strained by +1.4% and −3.6% in the plane and +2.0% along its normal", "values": {"valence_offset_eV": -0.82, "conduction_offset_eV": 2.46, "work_of_separation_J_per_m2": 1.59, "shortest_distance_across_A": 2.03, "interface_dipole_eV": 1.52, "alignment": "straddling (type I), with the lower conduction edge in Ba₂PbO₄ and the higher valence edge in Ba₂PbO₄"}, "standard_errors": {}, "definitions": {"valence_offset_eV": "The film's valence edge less the substrate's.", "conduction_offset_eV": "The film's conduction edge less the substrate's.", "work_of_separation_J_per_m2": "The energy to part the interface into two relaxed slabs, with the film still strained.", "shortest_distance_across_A": "The shortest distance between an atom of the substrate and one of the film.", "interface_dipole_eV": "How far joining raises the film's levels against the substrate's, from where a common vacuum level puts them."}, "search": ["the learned potential PET-MAD, with D3's dispersion, relaxed 32 placings, and has a work of separation of 1.63 J/m² for this one", "Ba₂PbO₄ ends, before relaxing and in one cell of its face, in O, BaO at 0.5 Å, Pb at 1.4 Å, BaO at 2.2 Å (the cut goes through a plane of O₂, and leaves it partly filled, with O)", "ZrO₂ ends, before relaxing and in one cell of its face, in O₂, Zr₂ at 0.9 Å, O₂ at 1.6 Å, O₂ at 3.1 Å"], "other_endings": [], "bonding": "shortest distance across 2.03 Å (Zr–O, the film's atom first); contacts within 1.17 times their covalent radii and 0.7 Å of both atoms' shortest: Zr–O 4.5 per nm² at 2.03–2.07 Å, O–Pb 2.3 per nm² at 2.19 Å, O–Ba 6.8 per nm² at 2.69–2.85 Å", "structure": {"cell_A": [[6.096, 0.0, 0.0], [0.0, 7.29, 0.0], [0.0, 0.0, 53.76]], "symbols": "O O Ba Pb Ba O O O O Ba Pb Ba O O O O Ba Pb Ba O O O O Ba Pb Ba O O O O Ba Pb Ba O O O O Ba Pb Ba O O O O Ba Pb Ba O O O O Zr Zr O O O O Zr Zr O O O O Zr Zr O O O O Zr Zr O O O O Zr Zr O O O O Zr Zr O O O O Zr Zr O O O O Zr Zr O O O O Zr Zr O O O O Zr Zr O O O O Zr Zr O O O O Zr Zr O O O O Zr Zr O O O O Zr Zr O O", "substrate_atoms": 49, "positions_from_the_learned_potential_A": [[3.91, 0.86, 6.94], [0.31, 6.03, 6.95], [2.89, 5.89, 7.2], [5.83, 0.52, 7.79], [2.93, 2.06, 8.95], [0.14, 2.34, 8.74], [1.6, 7.07, 9.23], [4.74, 6.99, 9.46], [3.04, 4.48, 9.7], [0.04, 4.71, 9.79], [3.05, 6.4, 10.69], [0.02, 0.81, 11.53], [3.05, 1.07, 11.61], [4.57, 5.73, 12.09], [1.52, 5.73, 12.09], [0.0, 3.13, 12.57], [3.05, 3.36, 12.67], [6.1, 5.1, 13.47], [3.05, 6.84, 14.27], [6.1, 7.06, 14.37], [1.52, 4.46, 14.85], [4.57, 4.46, 14.85], [3.05, 1.86, 15.34], [6.1, 2.08, 15.44], [3.05, 3.82, 16.24], [0.0, 5.56, 17.04], [3.05, 5.79, 17.14], [4.57, 3.19, 17.62], [1.52, 3.19, 17.62], [0.0, 0.59, 18.1], [3.05, 0.81, 18.21], [6.1, 2.55, 19.01], [3.05, 4.29, 19.81], [6.1, 4.51, 19.91], [1.51, 1.86, 20.41], [4.54, 1.95, 20.4], [3.13, 6.58, 20.97], [6.06, 6.84, 21.03], [3.05, 1.26, 21.81], [0.03, 3.1, 22.49], [2.9, 3.27, 22.64], [4.75, 0.94, 23.23], [1.57, 0.53, 23.28], [5.72, 5.43, 23.4], [3.01, 5.62, 23.78], [6.02, 7.09, 24.68], [3.06, 2.04, 25.04], [0.7, 1.43, 25.83], [4.04, 7.07, 25.79], [2.15, 5.22, 46.82], [5.44, 3.41, 46.6], [3.34, 3.42, 45.88], [0.32, 5.23, 45.94], [4.13, 5.24, 45.24], [1.45, 3.41, 45.04], [0.17, 5.23, 43.85], [3.58, 3.42, 43.61], [1.39, 3.41, 42.98], [4.41, 5.24, 42.95], [2.21, 5.24, 42.35], [5.64, 3.41, 42.08], [4.31, 5.24, 40.87], [1.67, 3.42, 40.58], [5.56, 3.41, 40.01], [2.46, 5.24, 39.92], [0.27, 5.23, 39.37], [3.72, 3.42, 39.06], [2.34, 5.24, 37.85], [5.8, 3.42, 37.56], [3.59, 3.41, 36.99], [0.49, 5.24, 36.91], [4.39, 5.23, 36.35], [1.75, 3.42, 36.05], [0.37, 5.24, 34.83], [3.83, 3.42, 34.54], [1.62, 3.41, 33.98], [4.61, 5.24, 33.89], [2.42, 5.23, 33.33], [5.87, 3.42, 33.03], [4.52, 5.2, 31.82], [1.87, 3.4, 31.48], [5.83, 3.42, 30.97], [2.68, 5.25, 30.85], [0.54, 5.29, 30.36], [3.86, 3.4, 30.04], [2.66, 5.46, 28.7], [6.09, 3.46, 28.7], [3.86, 3.53, 28.07], [0.8, 5.16, 27.72], [4.8, 5.08, 27.24], [2.05, 3.4, 27.13], [2.15, 1.58, 46.82], [5.44, 7.06, 46.6], [3.34, 7.07, 45.88], [0.32, 1.59, 45.94], [4.13, 1.59, 45.24], [1.45, 7.05, 45.04], [0.17, 1.59, 43.85], [3.58, 7.06, 43.61], [1.39, 7.06, 42.98], [4.41, 1.59, 42.95], [2.21, 1.59, 42.35], [5.64, 7.06, 42.08], [4.31, 1.59, 40.87], [1.67, 7.06, 40.58], [5.56, 7.06, 40.01], [2.46, 1.59, 39.92], [0.27, 1.59, 39.37], [3.72, 7.07, 39.06], [2.34, 1.59, 37.85], [5.8, 7.06, 37.56], [3.59, 7.06, 36.99], [0.49, 1.59, 36.91], [4.39, 1.59, 36.35], [1.75, 7.07, 36.05], [0.37, 1.59, 34.83], [3.83, 7.06, 34.54], [1.62, 7.06, 33.98], [4.61, 1.59, 33.89], [2.42, 1.59, 33.33], [5.87, 7.07, 33.03], [4.52, 1.64, 31.82], [1.96, 7.06, 31.56], [5.82, 7.06, 31.0], [2.7, 1.52, 30.78], [0.52, 1.56, 30.33], [4.07, 7.09, 30.04], [2.51, 1.2, 28.67], [0.01, 7.07, 28.26], [4.06, 7.05, 27.84], [0.69, 1.75, 27.83], [4.63, 1.79, 27.41], [1.21, 5.79, 25.9]], "relaxed_positions_A": [[3.91, 0.86, 6.94], [0.31, 6.03, 6.95], [2.89, 5.89, 7.2], [5.83, 0.52, 7.79], [2.93, 2.06, 8.95], [0.14, 2.34, 8.74], [1.6, 7.07, 9.23], [4.74, 6.99, 9.46], [3.04, 4.48, 9.7], [0.04, 4.71, 9.79], [3.05, 6.4, 10.69], [0.02, 0.81, 11.53], [3.05, 1.07, 11.61], [4.57, 5.73, 12.09], [1.52, 5.73, 12.09], [0.0, 3.13, 12.57], [3.05, 3.36, 12.67], [6.1, 5.1, 13.47], [3.05, 6.84, 14.27], [6.1, 7.06, 14.37], [1.52, 4.46, 14.85], [4.57, 4.46, 14.85], [3.05, 1.86, 15.34], [6.1, 2.08, 15.44], [3.05, 3.82, 16.24], [0.0, 5.56, 17.04], [3.05, 5.79, 17.14], [4.57, 3.19, 17.62], [1.52, 3.19, 17.62], [0.0, 0.59, 18.1], [3.05, 0.81, 18.21], [6.1, 2.55, 19.01], [3.05, 4.29, 19.81], [6.1, 4.51, 19.91], [1.52, 1.87, 20.39], [4.54, 1.96, 20.39], [3.13, 6.6, 20.93], [6.06, 6.85, 21.03], [3.05, 1.27, 21.79], [0.03, 3.09, 22.49], [2.89, 3.28, 22.61], [4.73, 0.94, 23.2], [1.56, 0.55, 23.25], [5.71, 5.45, 23.38], [3.0, 5.64, 23.76], [6.01, 7.09, 24.67], [3.06, 2.05, 25.02], [0.7, 1.44, 25.81], [4.05, 7.09, 25.75], [2.15, 5.23, 46.8], [5.45, 3.42, 46.58], [3.35, 3.43, 45.86], [0.32, 5.24, 45.92], [4.14, 5.25, 45.22], [1.45, 3.42, 45.02], [0.18, 5.24, 43.83], [3.58, 3.42, 43.59], [1.39, 3.42, 42.96], [4.42, 5.25, 42.93], [2.22, 5.25, 42.33], [5.64, 3.42, 42.06], [4.32, 5.24, 40.85], [1.68, 3.43, 40.55], [5.57, 3.42, 39.99], [2.47, 5.25, 39.9], [0.27, 5.24, 39.34], [3.72, 3.43, 39.04], [2.34, 5.24, 37.83], [5.8, 3.43, 37.54], [3.6, 3.42, 36.97], [0.49, 5.25, 36.88], [4.4, 5.24, 36.33], [1.75, 3.43, 36.03], [0.37, 5.24, 34.81], [3.83, 3.43, 34.52], [1.63, 3.42, 33.96], [4.62, 5.25, 33.87], [2.42, 5.24, 33.31], [5.87, 3.43, 33.01], [4.53, 5.21, 31.79], [1.86, 3.41, 31.46], [5.83, 3.43, 30.95], [2.68, 5.26, 30.83], [0.55, 5.3, 30.32], [3.85, 3.41, 30.02], [2.66, 5.47, 28.67], [6.08, 3.48, 28.67], [3.86, 3.56, 28.05], [0.8, 5.17, 27.7], [4.8, 5.09, 27.2], [2.04, 3.4, 27.1], [2.15, 1.59, 46.8], [5.45, 7.07, 46.58], [3.35, 7.07, 45.86], [0.32, 1.6, 45.92], [4.14, 1.6, 45.22], [1.45, 7.06, 45.02], [0.18, 1.6, 43.83], [3.58, 7.07, 43.59], [1.39, 7.07, 42.96], [4.42, 1.6, 42.93], [2.22, 1.6, 42.33], [5.64, 7.07, 42.06], [4.32, 1.6, 40.85], [1.68, 7.07, 40.55], [5.57, 7.07, 39.99], [2.47, 1.6, 39.9], [0.27, 1.6, 39.34], [3.72, 7.07, 39.04], [2.34, 1.6, 37.83], [5.8, 7.07, 37.54], [3.6, 7.07, 36.97], [0.49, 1.6, 36.88], [4.4, 1.6, 36.33], [1.75, 7.07, 36.03], [0.37, 1.6, 34.81], [3.83, 7.07, 34.52], [1.63, 7.07, 33.96], [4.62, 1.6, 33.87], [2.42, 1.6, 33.31], [5.87, 7.07, 33.01], [4.53, 1.64, 31.79], [1.95, 7.07, 31.53], [5.82, 7.08, 30.98], [2.7, 1.53, 30.75], [0.52, 1.58, 30.28], [4.07, 7.1, 30.01], [2.5, 1.2, 28.64], [0.01, 7.08, 28.23], [4.06, 7.06, 27.82], [0.68, 1.76, 27.81], [4.63, 1.8, 27.39], [1.22, 5.8, 25.87]], "largest_force_eV_per_A": 0.034}, "notes_on_the_results": {"warnings": ["Ba₂PbO₄'s bare levels, and so the dipole, are those of its partly filled plane, and may be far from a real surface's. So may the line-up, where the crystals hardly bond.", "The joined cell has rearranged, moving an atom of O in ZrO₂ by 1.8 Å, and another search could end elsewhere.", "The crystals have begun to react or mix, and the values include that. These atoms have lost at least half of their shortest bonds to their own crystal, and are bonded to the other: 1 O of ZrO₂ (from Zr to Pb)."]}, "run_times": ["structure search with the learned potential PET-MAD and D3 (133 atoms): 272 s on 16 vCPUs (Intel Xeon).", "r²SCAN+rVV10 potentials and edges of a bulk crystal in our DFT code, 2 runs (6 to 7 atoms): 4 to 9 s each on 16 vCPUs (AMD EPYC, Intel Xeon).", "HSE06 band edges of a bulk crystal in our DFT code, 2 runs (6 to 7 atoms): 6 to 12 s each on 16 vCPUs (AMD EPYC, Intel Xeon).", "r²SCAN+rVV10 relaxation of a slab in our DFT code, 3 runs (49 to 133 atoms): 35 to 325 s each on 16 vCPUs (AMD EPYC).", "r²SCAN+rVV10 single point of a slab in our DFT code, 3 runs (49 to 133 atoms): 41 to 211 s each on 16 vCPUs (AMD EPYC, Intel Xeon)."]}